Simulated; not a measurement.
{"material": "I4/mcm BaTe₂(100) on I4/mmm Na₄OI₂(001)", "family": "junctions of semiconductors and insulators", "design": {"substrate": "Na4OI2", "film": "BaTe2", "fit": 1}, "method": "One abrupt interface between two stoichiometric slabs in vacuum, at 0 K, with the film strained to the substrate. Indices are on the axes of each space group's standard setting. Each crystal was relaxed beforehand in r²SCAN+rVV10 in VASP. The learned potential PET-MAD ranked its faces and endings, and with D3 chose the arrangement, and but for magnetic metals and some other magnets set the film's thinning and inner displacements and each slab's far face, which DFT holds as they are. r²SCAN+rVV10 in our DFT code (PAW, 480 eV, dipole correction) relaxed up to 6 Å on each side of the interface, and the same atoms of each slab alone, for up to three pairs of endings. The values are those of the pair with the highest work of separation less the cost of its two cuts, which is the potential's less what the bare slabs gain in DFT. Band edges are those of the unstrained bulk crystals in HSE06, plus any spin–orbit shift from r²SCAN in VASP, lined up by the atoms' potentials in each slab's middle, and followed to the interface along any field there.", "check_against_measurements": {"summary": "The valence offsets were compared with published measurements on 103 pairs, whatever face was measured, and the conduction offsets on 40, many of them derived from measured gaps. They were 0.91 and 0.93 eV off (root mean square). Half of the valence offsets were within 0.38 eV, but 19 missed by over 1 eV, and the worst by 3.9 eV. Sorted afterwards, those with a face that is said to be made neutral by a partly filled plane, or with a warning of a field, did no better than predicting no change, and those with a gap of over 6 eV were about 1.2 eV off. The work and the dipole are unchecked. About a fifth of the library was added after this comparison: most of its magnets, ordered alloys and semimetals, every crystal of over 24 atoms, and those with Pr, Nd or a noble gas.", "properties": {"valence offset": {"bar": "missed, with a mean error in a change of 0.92 eV, against a bar of 0.35 and 1.76 for predicting no change", "least_change_taken_as_resolved": "0.95 eV"}, "conduction offset": {"bar": "missed, with a mean error in a change of 0.70 eV, against a bar of 0.35 and 1.42 for predicting no change", "least_change_taken_as_resolved": "0.95 eV"}}}, "known_limit": "Our DFT code often warns that a k-mesh, which is shifted off Γ, lacks the crystal's symmetry. For 107 bulk crystals with that warning, the HSE06 gaps were within 0.1 eV of VASP's. Its effect on the slabs is untested.", "warnings": ["Nothing tests how far the two crystals would react in time, or whether this interface could be grown. Other faces, endings or oxygen contents can give very different values."], "substrate": {"formula": "Na4OI2", "space_group": "I4/mmm", "lattice_lengths_A": [4.601, 4.601, 15.753], "face": "(001)", "cells_in_the_ending": 1, "outer_planes_before_relaxing": "NaI, Na₂O at 2.4 Å", "on_the_relaxed_bare_face": "each element's outermost atom lies at a depth of 0.0 Å for I, 0.2 Å for Na and 2.4 Å for O", "hse06_gap_eV": 3.72, "r2scan_rvv10_gap_without_spin_orbit_coupling_eV": 3.06, "spin_orbit_coupling_included": true, "bare_ionisation_energy_eV": 5.36, "bare_electron_affinity_eV": 1.63}, "film": {"formula": "BaTe2", "space_group": "I4/mcm", "lattice_lengths_A": [7.206, 7.206, 8.941], "face": "(100)", "cells_in_the_ending": 1, "outer_planes_before_relaxing": "Te₂, Ba₂ at 1.0 Å, Te₂ at 2.0 Å", "on_the_relaxed_bare_face": "each element's outermost atom lies at a depth of 0.0 Å for Te and 1.2 Å for Ba", "note": "The lattice lengths are the unstrained crystal's, and the bare levels the strained film's.", "hse06_gap_eV": 1.08, "r2scan_rvv10_gap_without_spin_orbit_coupling_eV": 0.75, "spin_orbit_coupling_included": true, "bare_ionisation_energy_eV": 4.54, "bare_electron_affinity_eV": 3.46}, "fit": "2 cells of BaTe₂(100) on 6 of Na₄OI₂(001), with [001] along [010], in 127.0 Å² and 210 atoms; the film is strained by +2.9% and −4.2% in the plane and +1.8% along its normal", "values": {"valence_offset_eV": 1.53, "conduction_offset_eV": -1.12, "work_of_separation_J_per_m2": 0.28, "shortest_distance_across_A": 3.13, "interface_dipole_eV": 0.72, "alignment": "straddling (type I), with the lower conduction edge in BaTe₂ and the higher valence edge in BaTe₂"}, "standard_errors": {}, "definitions": {"valence_offset_eV": "The film's valence edge less the substrate's.", "conduction_offset_eV": "The film's conduction edge less the substrate's.", "work_of_separation_J_per_m2": "The energy to part the interface into two relaxed slabs, with the film still strained.", "shortest_distance_across_A": "The shortest distance between an atom of the substrate and one of the film.", "interface_dipole_eV": "How far joining raises the film's levels against the substrate's, from where a common vacuum level puts them."}, "search": ["the learned potential PET-MAD, with D3's dispersion, relaxed 32 placings, and has a work of separation of 0.28 J/m² for this one", "Na₄OI₂ ends, before relaxing and in one cell of its face, in NaI, Na₂O at 2.4 Å", "BaTe₂ ends, before relaxing and in one cell of its face, in Te₂, Ba₂ at 1.0 Å, Te₂ at 2.0 Å"], "other_endings": [], "bonding": "shortest distance across 3.13 Å (Te–Na, the film's atom first); contacts within 1.17 times their covalent radii and 0.7 Å of both atoms' shortest: Te–Na 3.1 per nm² at 3.13–3.37 Å, Ba–I 3.1 per nm² at 3.78–3.80 Å", "structure": {"cell_A": [[9.203, 0.0, 0.0], [0.0, 13.804, 0.0], [0.0, 0.0, 61.44]], "symbols": "I Na Na Na O Na I I Na Na Na O Na I I Na Na Na O Na I I Na Na Na O Na I I Na Na Na O Na I I Na Na Na O Na I I Na Na Na O Na I I Na Na Na O Na I I Na Na Na O Na I I Na Na Na O Na I I Na Na Na O Na I I Na Na Na O Na I I Na Na Na O Na I I Na Na Na O Na I I Na Na Na O Na I I Na Na Na O Na I I Na Na Na O Na I I Na Na Na O Na I Te Te Ba Ba Te Te Te Te Ba Ba Te Te Te Te Ba Ba Te Te Te Te Ba Ba Te Te Te Te Ba Ba Te Te Te Te Ba Ba Te Te Te Te Ba Ba Te Te Te Te Ba Ba Te Te Te Te Ba Ba Te Te Te Te Ba Ba Te Te Te Te Ba Ba Te Te Te Te Ba Ba Te Te Te Te Ba Ba Te Te Te Te Ba Ba Te Te", "substrate_atoms": 126, "positions_from_the_learned_potential_A": [[2.3, 2.3, 6.95], [0.0, 13.8, 7.15], [2.31, 0.0, 9.37], [9.2, 2.3, 9.38], [0.0, 0.0, 9.38], [0.0, 0.0, 11.63], [2.3, 2.3, 11.77], [0.0, 0.0, 14.84], [2.3, 2.3, 14.99], [0.0, 2.3, 17.25], [2.3, 0.0, 17.25], [2.3, 2.3, 17.25], [2.3, 2.3, 19.5], [0.0, 0.0, 19.65], [2.3, 2.3, 22.72], [0.0, 0.0, 22.87], [2.31, 13.8, 25.1], [0.0, 2.3, 25.04], [0.0, 13.78, 25.08], [4.6, 4.47, 27.31], [2.3, 2.3, 27.25], [2.3, 6.9, 6.95], [0.0, 4.6, 7.15], [2.31, 4.61, 9.37], [9.2, 6.9, 9.38], [0.0, 4.6, 9.38], [0.0, 4.6, 11.63], [2.3, 6.9, 11.77], [0.0, 4.6, 14.84], [2.3, 6.9, 14.99], [0.0, 6.9, 17.25], [2.3, 4.6, 17.25], [2.3, 6.9, 17.25], [2.3, 6.9, 19.5], [0.0, 4.6, 19.65], [2.3, 6.9, 22.72], [0.0, 4.6, 22.87], [2.3, 4.6, 25.09], [9.19, 6.88, 25.18], [0.0, 4.61, 25.07], [4.61, 9.27, 27.48], [2.25, 6.72, 27.63], [2.3, 11.5, 6.95], [0.0, 9.2, 7.15], [2.31, 9.21, 9.37], [9.2, 11.5, 9.38], [0.0, 9.21, 9.38], [0.0, 9.2, 11.63], [2.3, 11.5, 11.77], [0.0, 9.2, 14.84], [2.3, 11.5, 14.99], [0.0, 11.5, 17.25], [2.3, 9.2, 17.25], [2.3, 11.5, 17.25], [2.3, 11.5, 19.5], [0.0, 9.2, 19.65], [2.3, 11.5, 22.72], [0.0, 9.2, 22.87], [2.3, 9.2, 25.18], [9.2, 11.51, 25.18], [0.0, 9.2, 25.19], [4.6, 0.17, 27.33], [2.36, 11.69, 27.64], [6.9, 2.3, 6.95], [4.6, 13.8, 7.15], [6.91, 0.0, 9.37], [4.6, 2.3, 9.38], [4.61, 0.0, 9.38], [4.6, 0.0, 11.63], [6.9, 2.3, 11.77], [4.6, 0.0, 14.84], [6.9, 2.3, 14.99], [4.6, 2.3, 17.25], [6.9, 0.0, 17.25], [6.9, 2.3, 17.25], [6.9, 2.3, 19.5], [4.6, 0.0, 19.65], [6.9, 2.3, 22.72], [4.6, 0.0, 22.87], [6.9, 0.0, 25.09], [4.6, 2.3, 25.04], [4.6, 13.8, 25.07], [9.2, 4.43, 27.32], [6.9, 2.3, 27.26], [6.9, 6.9, 6.95], [4.6, 4.6, 7.15], [6.91, 4.61, 9.37], [4.6, 6.9, 9.38], [4.61, 4.6, 9.38], [4.6, 4.6, 11.63], [6.9, 6.9, 11.77], [4.6, 4.6, 14.84], [6.9, 6.9, 14.99], [4.6, 6.9, 17.25], [6.9, 4.6, 17.25], [6.9, 6.9, 17.25], [6.9, 6.9, 19.5], [4.6, 4.6, 19.65], [6.9, 6.9, 22.72], [4.6, 4.6, 22.87], [6.91, 4.6, 25.09], [4.6, 6.9, 25.19], [4.6, 4.63, 25.08], [0.01, 9.14, 27.49], [6.95, 6.72, 27.64], [6.9, 11.5, 6.95], [4.6, 9.2, 7.15], [6.91, 9.21, 9.37], [4.6, 11.5, 9.38], [4.61, 9.21, 9.38], [4.6, 9.2, 11.63], [6.9, 11.5, 11.77], [4.6, 9.2, 14.84], [6.9, 11.5, 14.99], [4.6, 11.5, 17.25], [6.9, 9.2, 17.25], [6.9, 11.5, 17.25], [6.9, 11.5, 19.5], [4.6, 9.2, 19.65], [6.9, 11.5, 22.72], [4.6, 9.2, 22.87], [6.91, 9.21, 25.18], [4.6, 11.53, 25.18], [4.6, 9.21, 25.18], [0.0, 0.13, 27.3], [6.85, 11.69, 27.62], [4.59, 3.39, 54.49], [9.2, 1.23, 54.48], [2.29, 5.76, 53.27], [6.88, 5.76, 53.27], [4.58, 1.45, 52.49], [9.19, 3.17, 52.49], [9.19, 13.6, 50.74], [4.59, 4.82, 50.73], [6.89, 2.31, 49.75], [2.28, 2.31, 49.73], [9.16, 4.81, 48.7], [4.61, 13.62, 48.7], [4.62, 3.26, 47.08], [9.17, 1.35, 47.07], [2.29, 12.66, 46.07], [6.89, 12.66, 46.04], [4.56, 1.36, 45.04], [0.01, 3.27, 45.04], [0.02, 13.62, 43.41], [4.56, 4.8, 43.41], [6.89, 2.31, 42.41], [2.29, 2.31, 42.37], [9.16, 4.81, 41.37], [4.61, 13.62, 41.37], [4.62, 3.26, 39.75], [9.17, 1.35, 39.74], [2.29, 12.66, 38.74], [6.89, 12.66, 38.71], [4.56, 1.36, 37.7], [0.01, 3.27, 37.71], [0.02, 13.62, 36.08], [4.56, 4.8, 36.08], [6.89, 2.31, 35.0], [2.29, 2.32, 34.97], [9.2, 4.85, 33.99], [4.58, 13.57, 34.0], [4.59, 3.3, 32.22], [9.19, 1.31, 32.22], [2.29, 5.87, 31.45], [6.88, 12.56, 31.46], [4.56, 1.13, 30.48], [9.19, 3.49, 30.48], [4.59, 10.29, 54.49], [9.2, 8.13, 54.48], [2.29, 12.66, 53.27], [6.88, 12.66, 53.27], [4.58, 8.36, 52.49], [9.19, 10.07, 52.49], [9.19, 6.7, 50.74], [4.59, 11.72, 50.73], [6.89, 9.21, 49.75], [2.28, 9.21, 49.73], [9.16, 11.71, 48.7], [4.61, 6.72, 48.7], [4.62, 10.16, 47.08], [9.17, 8.26, 47.07], [2.29, 5.76, 46.07], [6.89, 5.76, 46.04], [4.56, 8.26, 45.04], [0.01, 10.17, 45.04], [0.02, 6.71, 43.41], [4.56, 11.71, 43.41], [6.89, 9.21, 42.41], [2.29, 9.21, 42.37], [9.16, 11.71, 41.37], [4.61, 6.72, 41.37], [4.62, 10.16, 39.75], [9.17, 8.26, 39.74], [2.29, 5.76, 38.74], [6.89, 5.76, 38.71], [4.56, 8.26, 37.7], [0.01, 10.17, 37.71], [0.02, 6.71, 36.08], [4.56, 11.71, 36.08], [6.89, 9.21, 35.1], [2.29, 9.21, 35.08], [9.19, 11.73, 34.04], [4.59, 6.69, 34.04], [4.59, 10.17, 32.45], [9.19, 8.25, 32.46], [2.28, 12.53, 31.45], [6.89, 5.88, 31.44], [4.59, 8.29, 30.42], [9.15, 10.12, 30.42]], "relaxed_positions_A": [[2.3, 2.3, 6.95], [0.0, 13.8, 7.15], [2.31, 0.0, 9.37], [9.2, 2.3, 9.38], [0.0, 0.0, 9.38], [0.0, 0.0, 11.63], [2.3, 2.3, 11.77], [0.0, 0.0, 14.84], [2.3, 2.3, 14.99], [0.0, 2.3, 17.25], [2.3, 0.0, 17.25], [2.3, 2.3, 17.25], [2.3, 2.3, 19.5], [0.0, 0.0, 19.65], [2.3, 2.3, 22.72], [0.0, 0.0, 22.87], [2.3, 13.81, 25.09], [0.0, 2.3, 25.04], [0.0, 13.78, 25.09], [4.6, 4.47, 27.31], [2.3, 2.3, 27.32], [2.3, 6.9, 6.95], [0.0, 4.6, 7.15], [2.31, 4.61, 9.37], [9.2, 6.9, 9.38], [0.0, 4.6, 9.38], [0.0, 4.6, 11.63], [2.3, 6.9, 11.77], [0.0, 4.6, 14.84], [2.3, 6.9, 14.99], [0.0, 6.9, 17.25], [2.3, 4.6, 17.25], [2.3, 6.9, 17.25], [2.3, 6.9, 19.5], [0.0, 4.6, 19.65], [2.3, 6.9, 22.72], [0.0, 4.6, 22.87], [2.3, 4.6, 25.09], [9.2, 6.88, 25.16], [-0.0, 4.61, 25.09], [4.61, 9.27, 27.47], [2.25, 6.72, 27.72], [2.3, 11.5, 6.95], [0.0, 9.2, 7.15], [2.31, 9.21, 9.37], [9.2, 11.5, 9.38], [0.0, 9.21, 9.38], [0.0, 9.2, 11.63], [2.3, 11.5, 11.77], [0.0, 9.2, 14.84], [2.3, 11.5, 14.99], [0.0, 11.5, 17.25], [2.3, 9.2, 17.25], [2.3, 11.5, 17.25], [2.3, 11.5, 19.5], [0.0, 9.2, 19.65], [2.3, 11.5, 22.72], [0.0, 9.2, 22.87], [2.3, 9.2, 25.16], [9.2, 11.51, 25.17], [0.0, 9.2, 25.21], [4.6, 0.17, 27.32], [2.35, 11.69, 27.73], [6.9, 2.3, 6.95], [4.6, 13.8, 7.15], [6.91, 0.0, 9.37], [4.6, 2.3, 9.38], [4.61, 0.0, 9.38], [4.6, 0.0, 11.63], [6.9, 2.3, 11.77], [4.6, 0.0, 14.84], [6.9, 2.3, 14.99], [4.6, 2.3, 17.25], [6.9, 0.0, 17.25], [6.9, 2.3, 17.25], [6.9, 2.3, 19.5], [4.6, 0.0, 19.65], [6.9, 2.3, 22.72], [4.6, 0.0, 22.87], [6.9, 0.01, 25.09], [4.6, 2.3, 25.04], [4.6, 13.79, 25.09], [9.2, 4.44, 27.32], [6.9, 2.3, 27.33], [6.9, 6.9, 6.95], [4.6, 4.6, 7.15], [6.91, 4.61, 9.37], [4.6, 6.9, 9.38], [4.61, 4.6, 9.38], [4.6, 4.6, 11.63], [6.9, 6.9, 11.77], [4.6, 4.6, 14.84], [6.9, 6.9, 14.99], [4.6, 6.9, 17.25], [6.9, 4.6, 17.25], [6.9, 6.9, 17.25], [6.9, 6.9, 19.5], [4.6, 4.6, 19.65], [6.9, 6.9, 22.72], [4.6, 4.6, 22.87], [6.91, 4.59, 25.09], [4.6, 6.9, 25.17], [4.6, 4.63, 25.1], [0.01, 9.14, 27.48], [6.95, 6.72, 27.72], [6.9, 11.5, 6.95], [4.6, 9.2, 7.15], [6.91, 9.21, 9.37], [4.6, 11.5, 9.38], [4.61, 9.21, 9.38], [4.6, 9.2, 11.63], [6.9, 11.5, 11.77], [4.6, 9.2, 14.84], [6.9, 11.5, 14.99], [4.6, 11.5, 17.25], [6.9, 9.2, 17.25], [6.9, 11.5, 17.25], [6.9, 11.5, 19.5], [4.6, 9.2, 19.65], [6.9, 11.5, 22.72], [4.6, 9.2, 22.87], [6.9, 9.21, 25.16], [4.6, 11.52, 25.16], [4.6, 9.21, 25.2], [0.0, 0.13, 27.31], [6.86, 11.69, 27.72], [4.59, 3.39, 54.51], [9.2, 1.22, 54.5], [2.29, 5.75, 53.28], [6.89, 5.76, 53.28], [4.58, 1.45, 52.51], [9.19, 3.17, 52.5], [9.19, 13.6, 50.75], [4.59, 4.82, 50.75], [6.89, 2.31, 49.77], [2.28, 2.31, 49.74], [9.16, 4.8, 48.72], [4.61, 13.62, 48.72], [4.62, 3.26, 47.09], [9.17, 1.35, 47.09], [2.29, 12.66, 46.09], [6.89, 12.66, 46.06], [4.56, 1.35, 45.05], [0.01, 3.27, 45.05], [0.02, 13.61, 43.43], [4.57, 4.8, 43.42], [6.89, 2.31, 42.42], [2.29, 2.31, 42.39], [9.16, 4.8, 41.38], [4.61, 13.62, 41.39], [4.62, 3.26, 39.76], [9.17, 1.35, 39.76], [2.29, 12.66, 38.76], [6.89, 12.66, 38.72], [4.56, 1.35, 37.72], [0.01, 3.27, 37.72], [0.02, 13.61, 36.1], [4.57, 4.8, 36.09], [6.89, 2.31, 34.99], [2.29, 2.31, 34.97], [9.19, 4.87, 33.98], [4.58, 13.56, 33.98], [4.6, 3.34, 32.26], [9.19, 1.28, 32.26], [2.29, 5.89, 31.42], [6.88, 12.54, 31.42], [4.57, 1.14, 30.55], [9.19, 3.48, 30.55], [4.59, 10.29, 54.51], [9.2, 8.13, 54.5], [2.29, 12.66, 53.28], [6.89, 12.66, 53.28], [4.58, 8.35, 52.51], [9.19, 10.07, 52.5], [9.19, 6.69, 50.75], [4.59, 11.72, 50.75], [6.89, 9.21, 49.77], [2.28, 9.21, 49.74], [9.16, 11.71, 48.72], [4.61, 6.72, 48.72], [4.62, 10.16, 47.09], [9.17, 8.25, 47.09], [2.29, 5.76, 46.09], [6.89, 5.76, 46.06], [4.56, 8.26, 45.05], [0.01, 10.17, 45.05], [0.02, 6.71, 43.43], [4.57, 11.7, 43.42], [6.89, 9.21, 42.42], [2.29, 9.21, 42.39], [9.16, 11.71, 41.38], [4.61, 6.72, 41.39], [4.62, 10.16, 39.76], [9.17, 8.25, 39.76], [2.29, 5.76, 38.76], [6.89, 5.76, 38.72], [4.56, 8.26, 37.72], [0.01, 10.17, 37.72], [0.02, 6.71, 36.1], [4.57, 11.7, 36.09], [6.89, 9.21, 35.11], [2.29, 9.21, 35.08], [9.19, 11.75, 34.02], [4.59, 6.67, 34.02], [4.6, 10.18, 32.51], [9.19, 8.24, 32.51], [2.28, 12.51, 31.41], [6.89, 5.9, 31.41], [4.58, 8.33, 30.46], [9.16, 10.09, 30.46]], "largest_force_eV_per_A": 0.06}, "run_times": ["structure search with the learned potential PET-MAD and D3 (210 atoms): 259 s on 16 vCPUs (Intel Xeon).", "r²SCAN+rVV10 potentials and edges of a bulk crystal in our DFT code, 2 runs (6 to 7 atoms): 6 to 13 s each on 16 vCPUs (Intel Xeon).", "HSE06 band edges of a bulk crystal in our DFT code, 2 runs (6 to 7 atoms): 10 to 25 s each on 16 vCPUs (AMD EPYC).", "r²SCAN+rVV10 relaxation of a slab in our DFT code, 3 runs (84 to 210 atoms): 167 to 1,243 s each on 16 vCPUs (Intel Xeon).", "r²SCAN+rVV10 single point of a slab in our DFT code, 3 runs (84 to 210 atoms): 97 to 536 s each on 16 vCPUs (Intel Xeon)."]}